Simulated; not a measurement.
{"material": "amorphous Si₆₂Y₁₅Mg₁₄Al₉ oxynitride with 35% N", "family": "silicate, aluminate and oxynitride glasses", "design": {"Al": 9, "Mg": 14, "Sr": 0, "La": 0, "Y": 15, "Sc": 0, "Ta": 0, "Ti": 0, "nitrogen": 35}, "nominal_atomic_percent": {"Si": 24.99, "Y": 6.05, "Mg": 5.64, "Al": 3.63, "O": 38.8, "N": 20.89}, "method": "One small cell of this glass, which a learned potential quenched from the melt. r²SCAN in the DFT code relaxed the atoms without spin, in a cell whose volume the potential had set, and HSE06 was run on the result. A gap lies between a cell's highest filled and lowest empty levels at Γ, so tail and defect states count. The formation energy is from the elements' crystals and O₂ and N₂ molecules, with no correction. The quench is many orders of magnitude faster than any real melt's, and the glass has no hydrogen or pores, so a deposited film may be denser or lighter. This composition may crystallise, unmix or lose nitrogen when it is really melted.", "check_against_measurements": "None of these values has been checked against measurements.", "atoms_in_the_cell": {"Al": 2, "Mg": 5, "N": 17, "O": 30, "Si": 20, "Y": 5}, "shows_crystalline_order": false, "formation_energy_ev_per_atom": -2.343, "r2scan_gap_ev": 3.721, "hse06_gap_ev": 4.642, "relaxation": {"converged": true, "steps": 6, "energy_change_ev": -0.123, "largest_force_left_ev_per_angstrom": 0.061}, "structure_from_the_learned_potential": {"cubic_cell_side_angstrom": 9.971, "positions_angstrom": {"Al": [[3.366, 7.479, 0.589], [8.958, 5.348, 1.899]], "Mg": [[0.075, 5.71, 6.702], [4.599, 3.727, 7.808], [1.649, 4.634, 9.727], [1.818, 3.324, 4.909], [6.187, 9.611, 9.703]], "N": [[5.233, 5.966, 4.092], [9.604, 6.879, 8.407], [5.058, 5.718, 7.19], [3.794, 6.072, 1.829], [5.102, 1.272, 0.776], [6.883, 1.267, 2.934], [8.84, 2.755, 8.178], [6.771, 7.521, 5.808], [8.17, 9.549, 6.084], [5.625, 3.875, 2.003], [6.903, 7.604, 8.553], [7.862, 4.823, 3.352], [2.316, 6.763, 4.21], [3.673, 3.842, 9.895], [0.362, 4.753, 4.754], [9.68, 7.433, 4.913], [7.647, 4.834, 8.855]], "O": [[3.136, 4.227, 3.868], [1.074, 2.002, 9.277], [5.969, 3.402, 4.703], [2.235, 9.335, 5.374], [2.578, 8.951, 1.231], [8.181, 4.686, 6.186], [1.484, 9.086, 8.693], [9.617, 4.169, 0.696], [8.058, 6.486, 0.849], [4.16, 7.825, 5.831], [0.363, 6.209, 2.432], [5.908, 9.779, 7.609], [3.934, 0.008, 3.24], [8.707, 2.495, 4.879], [7.619, 9.311, 1.029], [4.206, 0.998, 5.637], [5.427, 5.914, 9.968], [4.196, 7.882, 8.863], [2.035, 6.632, 9.618], [1.817, 7.161, 6.936], [3.8, 1.737, 8.402], [7.615, 8.628, 3.469], [1.121, 4.26, 7.831], [2.766, 1.336, 1.078], [9.554, 0.326, 2.615], [4.927, 8.686, 1.199], [7.496, 2.544, 0.574], [1.043, 1.975, 6.511], [1.936, 1.536, 4.084], [6.322, 2.929, 7.233]], "Si": [[6.145, 4.478, 3.571], [3.77, 2.145, 0.008], [3.133, 0.571, 4.511], [6.283, 2.229, 1.674], [8.455, 3.523, 9.692], [7.939, 0.034, 2.46], [8.174, 8.138, 5.008], [2.547, 7.693, 5.561], [0.572, 2.694, 7.894], [3.891, 0.045, 1.603], [7.026, 8.673, 7.1], [5.343, 6.727, 8.527], [0.618, 6.309, 4.018], [8.753, 4.117, 4.688], [7.647, 3.802, 7.463], [3.518, 5.715, 3.491], [1.181, 7.497, 8.487], [4.586, 4.816, 0.967], [8.153, 6.489, 9.13], [5.349, 6.59, 5.748]], "Y": [[0.025, 0.676, 4.99], [6.452, 1.494, 5.377], [3.614, 9.763, 7.505], [6.353, 7.328, 2.063], [0.866, 0.279, 0.606]]}}, "structure_relaxed_by_dft": {"cubic_cell_side_angstrom": 9.971, "positions_angstrom": {"Al": [[3.353, 7.488, 0.566], [8.957, 5.321, 1.905]], "Mg": [[0.078, 5.713, 6.694], [4.639, 3.762, 7.827], [1.613, 4.66, 9.718], [1.831, 3.32, 4.842], [6.209, 9.635, 9.704]], "N": [[5.227, 5.958, 4.081], [9.59, 6.885, 8.402], [5.073, 5.729, 7.19], [3.792, 6.085, 1.821], [5.099, 1.291, 0.8], [6.87, 1.26, 2.955], [8.843, 2.742, 8.168], [6.787, 7.502, 5.812], [8.197, 9.529, 6.086], [5.641, 3.891, 1.997], [6.904, 7.616, 8.57], [7.865, 4.813, 3.376], [2.31, 6.717, 4.226], [3.688, 3.844, 9.881], [0.369, 4.722, 4.758], [9.669, 7.383, 4.907], [7.66, 4.825, 8.855]], "O": [[3.153, 4.196, 3.799], [1.077, 2.052, 9.297], [5.909, 3.406, 4.704], [2.229, 9.318, 5.386], [2.594, 8.968, 1.217], [8.18, 4.699, 6.196], [1.457, 9.111, 8.684], [9.623, 4.17, 0.685], [8.038, 6.462, 0.861], [4.159, 7.811, 5.823], [0.379, 6.179, 2.419], [5.927, 9.777, 7.597], [3.955, 0.007, 3.238], [8.66, 2.488, 4.921], [7.639, 9.334, 1.021], [4.193, 0.98, 5.628], [5.406, 5.931, 9.963], [4.19, 7.9, 8.841], [2.01, 6.655, 9.62], [1.815, 7.179, 6.943], [3.767, 1.694, 8.441], [7.606, 8.619, 3.467], [1.111, 4.271, 7.838], [2.767, 1.347, 1.117], [9.536, 0.339, 2.642], [4.942, 8.703, 1.174], [7.529, 2.527, 0.6], [1.059, 2.008, 6.509], [1.928, 1.505, 4.082], [6.316, 2.929, 7.243]], "Si": [[6.153, 4.473, 3.575], [3.757, 2.148, 0.03], [3.125, 0.543, 4.505], [6.299, 2.231, 1.687], [8.468, 3.511, 9.685], [7.938, 0.036, 2.471], [8.19, 8.125, 4.997], [2.545, 7.676, 5.557], [0.576, 2.712, 7.895], [3.902, 0.051, 1.604], [7.04, 8.664, 7.088], [5.349, 6.742, 8.521], [0.615, 6.275, 4.011], [8.757, 4.114, 4.713], [7.644, 3.807, 7.461], [3.524, 5.7, 3.484], [1.157, 7.52, 8.485], [4.589, 4.817, 0.971], [8.145, 6.477, 9.134], [5.36, 6.586, 5.73]], "Y": [[0.01, 0.71, 5.035], [6.453, 1.512, 5.359], [3.621, 9.757, 7.495], [6.353, 7.341, 2.032], [0.863, 0.319, 0.603]]}}, "run_times": ["a learned potential's quench at 7 K/ps in LAMMPS, 4 melts to a run, 4 runs (397 to 402 atoms): 3,800 to 3,827 s each on 4 vCPUs (AMD EPYC).", "a learned potential's quench of 6 small cells in LAMMPS (77 atoms): 382 s on 4 vCPUs (AMD EPYC).", "r²SCAN relaxation, 6 runs (77 to 82 atoms): 23 to 60 s each on 16 vCPUs (Intel Xeon).", "r²SCAN single point, 6 runs (77 to 82 atoms): 8 to 14 s each on 16 vCPUs (Intel Xeon).", "HSE06 single point, 6 runs (77 to 82 atoms): 20 to 37 s each on 16 vCPUs (Intel Xeon)."]}